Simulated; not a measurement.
{"property": "cleavage with guests", "host": "Ru", "host_structure": "hcp", "plane": "(0 0 0 1)", "guest": "Ca on Ru sites", "coverage": "3.95 per nm², which is 1 in 4 of the plane's own cells", "series": ["The cleavage of hcp Ru on (0 0 0 1), with guests on Ru sites, 1 in 4 cells", "The cleavage of hcp Ru on (0 0 0 1), with Ca on Ru sites"], "definition": "The guests lie in an ordered sheet at the cut. The work of separation is the energy to part the crystal at a cut, per unit area, and so is the sum of the two new faces' energies. The rigid one moves the two sides apart with no atom relaxed, and the traction is its slope with the opening. The relaxed work's change for each guest is the guest's energy on the new face less that in the crystal, which is the segregation energy in Rice and Wang's theory of embrittlement. A negative one weakens the crystal. The number of guests is fixed, as in a fast fracture, and every cell is neutral. The relaxed work takes them from their lowest form in the crystal to their lowest on a face, and the rigid one parts the crystal as it has relaxed around them. The rigid values are those of one cut. The cut one layer further along, or one that leaves the guests on the other half, can be weaker. Other defects of the same atoms in the crystal, such as an interstitial guest beside a vacancy, weren't searched, and may be lower. The z axis is the plane's normal, so a slab's upper face is (0 0 0 1).", "method": "r²SCAN in VASP 6.6.1 (a patched build), on 32 sites that are 17.0 Å thick, in a cell of 5.41 × 5.41 Å at 60°, with about 12.5 Å of vacuum once they're apart. The learned potential PET-MAD ranked the plane's cuts, of which r²SCAN's lowest was taken, and searched the clean faces for a reconstruction in this cell. It then relaxed the guest from the faces' outermost Ru sites, and from each sort of Ru site in the crystal, in 22 relaxations. r²SCAN relaxed the lowest forms, and every value and structure here is DFT's. In the crystal the plane's lattice and the cell's lean were held, and its height relaxed on the coarser mesh, so the traction at no opening isn't quite zero. The guest was given no moment of its own in its relaxations. In the guest's relaxations, the host's own atoms were given moments only on a face whose clean form has some. Proposed forms in which a layer peels off, or a whole dense plane of a clean face slides onto other sites, were left out, since in a metastable crystal they begin another phase. The slab's middle, with 8 of its atoms, was held as in the crystal. The rest was relaxed on 25 k-points, and the energy is on 75 k-points, with Methfessel–Paxton smearing of 0.16 eV and, where its faces differ, a dipole correction. A relaxation had that only if the slab has a gap and its two vacuum levels differ by over 1 eV. The closed cell has the same points in the plane, and its cut was opened by lengthening its third vector, with fewer points along that as it opens, which can move the curve's tail by up to 3% of the work. All values are from plane waves to 600 eV and the PAW datasets Ru_sv_GW and Ca_sv_GW. Stresses were corrected for the basis's Pulay stress. Moments, parallel on each face, were tried on any d elements among the atoms that lose bonds. A magnetic state is given if it's over 4 meV lower, so where moments are just setting in, a traction can be too high by a few per cent of the peak. PBEsol, RPBE and r²SCAN+rVV10 repeated the key energies, and the traction at r²SCAN's peak, as single points on its structures, strained to their own lattices, but for r²SCAN+rVV10, which is on r²SCAN's. The other functionals had the starting moments of r²SCAN's magnetic states, and tried no others. Bader's charges are from critic2. Neighbours are listed out to 3.22 Å, or to 1.22 times the nearest one's distance if that is more, and gaps are those on the k-mesh. There is no spin–orbit coupling, zero-point motion or temperature.", "known_errors": "On the cases calculated so far, the main method missed its check against published measurements, most of them taken from abstracts or at second hand: against solutes' measured enthalpies of segregation to elements' surfaces, the sign was right in 63 of 69. The size was off by 85% (0.33 eV) at the median of 30, and typically 1.7 times the measured one, and the order was right in 87% of the pairs whose measurements differ by over 30%. In a few tests, a finer k-mesh, a thicker slab or single points in a second code, our DFT code, moved a guest's change in the relaxed work by about 0.01 eV, or under 1% of its cell's work. A harder search of 9 random cases moved none by over 0.01 eV. Those forms are included, but a face, or a guest on a site, may have a lower one too. The changes in the rigid work and the traction depend far more on the guest's form, and on how it lies to the cut: with N in AlN, two equally low forms give the first as 0.0 and −1.0 eV. ", "change_in_the_relaxed_work_eV_per_guest": {"r2SCAN": -3.59, "PBEsol": -3.66, "RPBE": -3.43, "r2SCAN+rVV10": -3.7}, "agreement_on_that_change": "The methods agree on the sign. They span 0.27 eV, or 8% of their mean size.", "change_in_the_relaxed_work_percent": {"r2SCAN": -39.6, "PBEsol": -38.1, "RPBE": -43.5, "r2SCAN+rVV10": -35.8}, "change_in_the_rigid_work_eV_per_guest": {"r2SCAN": -1.53, "PBEsol": -1.62, "RPBE": -1.46, "r2SCAN+rVV10": -1.64}, "change_in_the_peak_traction_percent": {"r2SCAN": -20.0, "PBEsol": -19.3, "RPBE": -21.2, "r2SCAN+rVV10": -19.3}, "agreement_on_the_traction's_change": "The methods agree on the sign. They span 1.9 percentage points, or 10% of their mean size.", "relaxed_work_of_separation_J_per_m2": {"with_guests": {"r2SCAN": 3.46, "PBEsol": 3.79, "RPBE": 2.75, "r2SCAN+rVV10": 4.19}, "clean": {"r2SCAN": 5.74, "PBEsol": 6.12, "RPBE": 4.87, "r2SCAN+rVV10": 6.53}}, "peak_traction_GPa": {"with_guests": {"r2SCAN": 31.7, "PBEsol": 34.0, "RPBE": 27.5, "r2SCAN+rVV10": 33.9}, "clean": {"r2SCAN": 39.6, "PBEsol": 42.1, "RPBE": 34.9, "r2SCAN+rVV10": 42.0}}, "cut": {"bonds_broken_in_the_cell": "12 Ru–Ru of 2.64 Å", "outermost_atoms": "4 Ru on both faces", "gap_between_its_atomic_planes_ang": 2.13}, "perfect_crystal_r2SCAN": {"space_group": "P6_3/mmc (194)", "conventional_cell_to_which_the_indices_refer": {"a_ang": 2.704, "c_ang": 4.26, "gamma": 120.0}, "atoms": [{"element": "Ru", "neighbours_ang": "6 Ru at 2.641, 6 Ru at 2.704", "bader_charge_e": 0.0}]}, "guest_in_the_crystal_r2SCAN": {"distance_from_the_cut's_middle_ang": 1.14, "neighbours_ang": "6 Ru at 2.704, 6 Ru at 2.791", "bader_charge_e": 1.12, "expansion_along_the_normal_on_the_coarser_mesh_ang": 0.18, "that_on_the_finer_mesh_estimated_from_its_remaining_stress_ang": 0.22, "starts_on_the_coarser_mesh": [{"start": "one of the search's", "ended": "as the one given"}], "structure": {"cell_ang": [[5.408, 0.0, 0.0], [2.704, 4.684, 0.0], [0.0, 0.0, 17.218]], "atoms_ang": ["Ru -1.352 -0.819 1.210", "Ru -1.352 0.781 3.260", "Ru -1.352 -0.779 5.410", "Ru -1.352 0.781 7.533", "Ru -1.352 -0.779 9.656", "Ru -1.352 0.781 11.806", "Ru -1.352 -0.819 13.856", "Ru 0.034 1.581 1.210", "Ru -0.018 3.133 3.297", "Ru -0.002 1.560 5.410", "Ru -0.004 3.125 7.533", "Ru -0.002 1.560 9.656", "Ru -0.018 3.133 11.769", "Ru 0.034 1.581 13.856", "Ru 0.001 3.122 16.142", "Ru 1.352 -0.781 1.027", "Ru 1.352 0.760 3.297", "Ru 1.352 -0.781 5.396", "Ru 1.352 0.776 7.533", "Ru 1.352 -0.781 9.670", "Ru 1.352 0.760 11.769", "Ru 1.352 -0.781 14.040", "Ru 1.352 0.782 16.142", "Ru 2.671 1.581 1.210", "Ru 2.722 3.133 3.297", "Ru 2.706 1.560 5.410", "Ru 2.708 3.125 7.533", "Ru 2.706 1.560 9.656", "Ru 2.722 3.133 11.769", "Ru 2.671 1.581 13.856", "Ru 2.703 3.122 16.142", "Ca -1.352 0.781 16.142"]}}, "guest_on_a_face_r2SCAN": {"face": "upper", "height_over_the_host's_outermost_atom_ang": 1.32, "neighbours_ang": "1 Ru at 2.992, 2 Ru at 3.009, 1 Ru at 3.023, 2 Ru at 3.037, 1 Ru at 3.636", "bader_charge_e": 1.33, "work_function_eV": {"upper_face": 2.7, "lower_face": 4.99}, "starts_on_the_coarser_mesh": [{"start": "one of the search's", "ended": "as the one given"}], "structure": {"cell_ang": [[5.408, 0.0, 0.0], [2.704, 4.684, 0.0], [0.0, 0.0, 27.4]], "atoms_ang": ["Ru -1.346 -0.784 6.333", "Ru -1.349 0.782 8.385", "Ru -1.351 -0.783 10.512", "Ru -1.352 0.781 12.641", "Ru -1.352 -0.781 14.771", "Ru -1.358 0.775 16.895", "Ru -1.356 -0.751 19.031", "Ru 0.010 1.567 6.331", "Ru 0.001 3.124 8.373", "Ru 0.005 1.564 10.513", "Ru 0.000 3.123 12.641", "Ru 0.000 1.561 14.771", "Ru 0.000 3.123 16.889", "Ru -0.042 1.538 18.992", "Ru -0.029 3.019 21.042", "Ru 1.353 -0.781 6.337", "Ru 1.355 0.780 8.373", "Ru 1.353 -0.780 10.521", "Ru 1.352 0.781 12.641", "Ru 1.352 -0.781 14.771", "Ru 1.351 0.783 16.885", "Ru 1.351 -0.777 19.008", "Ru 1.289 0.847 21.032", "Ru 2.704 1.568 6.332", "Ru 2.710 3.125 8.371", "Ru 2.703 1.563 10.512", "Ru 2.704 3.123 12.641", "Ru 2.704 1.561 14.771", "Ru 2.703 3.124 16.895", "Ru 2.732 1.541 19.017", "Ru 2.746 3.097 21.050", "Ca -1.430 0.676 22.374"]}}, "clean_slab_r2SCAN": {"work_function_eV": 4.99, "largest_move_from_the_crystal's_sites_ang": 0.09}, "rigid_opening_with_guests_r2SCAN": {"columns": ["opening_ang", "energy_J_per_m2", "traction_GPa"], "rows": ["0 | 0.0 | -0.24", "0.25 | 0.364 | 25.0", "0.45 | 0.932 | 31.0", "0.58 | 1.34 | 31.7", "0.65 | 1.561 | 31.5", "0.9 | 2.314 | 28.5", "1.4 | 3.49 | 18.7", "2.2 | 4.456 | 7.09", "apart | 4.946 | –"]}, "rigid_opening_clean_r2SCAN": {"columns": ["opening_ang", "energy_J_per_m2", "traction_GPa"], "rows": ["0 | 0.0 | 0.15", "0.25 | 0.514 | 33.9", "0.45 | 1.261 | 39.5", "0.5 | 1.456 | 39.6", "0.65 | 2.04 | 38.6", "0.9 | 2.95 | 34.0", "1.4 | 4.334 | 21.6", "2.2 | 5.421 | 7.57", "apart | 5.916 | –"]}, "run_times": ["r²SCAN relaxation of the crystal, in VASP (2 atoms): 491 s on 16 vCPUs (AMD EPYC).", "a search of cuts and their faces on the learned potential PET-MAD (8 atoms): 147 s on 16 vCPUs (AMD EPYC).", "r²SCAN relaxation of a slab, in VASP (8 atoms): 353 s on 16 vCPUs (AMD EPYC).", "r²SCAN trial of moments, in VASP (8 atoms): 485 s on 16 vCPUs (AMD EPYC).", "r²SCAN relaxation of a slab, from a shake, in VASP (8 atoms): 817 s on 16 vCPUs (AMD EPYC).", "a search of faces in a wider cell on the learned potential PET-MAD (32 atoms): 318 s on 16 vCPUs (AMD EPYC).", "r²SCAN relaxation of a slab, in VASP, 2 runs (32 atoms): 569 to 7,679 s each on 32 vCPUs (AMD EPYC, Intel Xeon).", "r²SCAN trial of moments, in VASP (32 atoms): 3,075 s on 32 vCPUs (AMD EPYC).", "r²SCAN relaxation of a slab, from a shake, in VASP (32 atoms): 7,187 s on 32 vCPUs (AMD EPYC).", "a search of a guest's sites on the learned potential PET-MAD (32 atoms): 118 s on 16 vCPUs (AMD EPYC).", "r²SCAN single point of the closed cell, in VASP, 3 runs (32 atoms): 388 to 937 s each on 32 vCPUs (AMD EPYC, Intel Xeon).", "r²SCAN single point of a slab, in VASP, 4 runs (32 atoms): 1,122 to 5,295 s each on 32 vCPUs (AMD EPYC).", "r²SCAN single point of a partly opened cut, in VASP, 14 runs (32 atoms): 675 to 1,931 s each on 32 vCPUs (AMD EPYC, Intel Xeon).", "PBEsol relaxation of the crystal, in VASP (2 atoms): 73 s on 16 vCPUs (AMD EPYC).", "PBEsol single point of the closed cell, in VASP, 2 runs (32 atoms): 540 to 603 s each on 32 vCPUs (AMD EPYC).", "PBEsol single point of a slab, in VASP, 4 runs (32 atoms): 513 to 2,747 s each on 32 vCPUs (AMD EPYC).", "PBEsol single point of a partly opened cut, in VASP, 2 runs (32 atoms): 635 to 685 s each on 32 vCPUs (AMD EPYC).", "RPBE relaxation of the crystal, in VASP (2 atoms): 80 s on 16 vCPUs (AMD EPYC).", "RPBE single point of the closed cell, in VASP, 2 runs (32 atoms): 591 to 853 s each on 32 vCPUs (AMD EPYC).", "RPBE single point of a slab, in VASP, 4 runs (32 atoms): 513 to 3,124 s each on 32 vCPUs (AMD EPYC).", "RPBE single point of a partly opened cut, in VASP, 2 runs (32 atoms): 788 to 995 s each on 32 vCPUs (AMD EPYC).", "r²SCAN+rVV10 single point of the closed cell, in VASP, 2 runs (32 atoms): 766 to 1,089 s each on 32 vCPUs (AMD EPYC).", "r²SCAN+rVV10 single point of a slab, in VASP, 4 runs (32 atoms): 769 to 4,847 s each on 32 vCPUs (AMD EPYC).", "r²SCAN+rVV10 single point of a partly opened cut, in VASP, 2 runs (32 atoms): 1,291 to 1,482 s each on 32 vCPUs (AMD EPYC, Intel Xeon).", "r²SCAN relaxation of the crystal with its guest, in VASP (32 atoms): 2,170 s on 32 vCPUs (AMD EPYC)."]}